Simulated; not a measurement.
{"formula": "FrPaAs2", "space_group": "R-3m", "property": "orbital make-up of the electronic states", "method": {"name": "r²SCAN+rVV10, with Löwdin's projections of the states", "program": "our DFT code", "known_error": "In our tests on 61 crystals, our DFT code and VASP agreed within 0.05 eV on a centre and 1 point on a share nine times in ten, but another choice of orbitals often changes a share by 10 to 60% of itself, and typically moves a centre by 0.1 eV, or by 0.3 for an early metal's d and 0.7 for a metal's p."}, "notes": ["Our DFT code projects the states on free atoms' orbitals, made orthogonal by Löwdin's method, and our own script averages over energy, so counts and shares are approximate.", "A shell's centre is the mean energy of the middle 80% of its filled states, over all its element's atoms, and its marks are the means around their 10% and 90% points. Its count includes its share of the bonds, so a formally empty shell has one too.", "Energies are from the valence-band top, and states are counted down to −12 eV, or −17 for Pa 6d, As 4s and As 4p. A shell may have gaps between its marks, so its centre is a mean and needn't be a level. Weight in a distant band can pull a mark far out, and the centre too.", "In reality the 5f states of Pa are much changed by spin–orbit coupling and by correlation, which are left out, so their figures are only a rough guide.", "The shares of the highest filled and the lowest empty state are means over any states that are degenerate with them. Those within 0.3 eV can differ, since a flatter band nearby can outweigh that state.", "The rest of the states lies in shells that aren't named, such as most elements' outer s, or in no orbital, as between the atoms. Most metals' empty p shells aren't projected on, so their neighbours' counts and shares take in part of that weight.", "The d shell of Pa is wide enough to take in part of the neighbours' states, so its weight in the filled states can be too high.", "The remaining notes are on the crystal's structure and ground state.", "Nearly all the compounds of Fr from which the hull is built are copies of like elements' compounds, so a missing competing phase is likelier than usual.", "Few compounds of Pa have been made, so a missing competing phase is likelier than usual.", "The gap in r²SCAN+rVV10 is typically 20 to 30% too narrow, by our tests."], "structure": {"cell": {"a": 4.279, "c": 25.367}, "sites": [["Fr", "3a", 0, 0, 0], ["Pa", "3b", 0, 0, 0.5], ["As", "6c", 0, 0, 0.2228]], "relaxed_in": "r²SCAN+rVV10", "starting_structure": "a guess, made by putting other elements into another crystal's structure, with its cell estimated from like compounds, by learned potentials and a fit to DFT's volumes"}, "values": {"filled_shells": {"Pa 6d": {"electrons_per_atom": 2.8, "centre_eV": null, "lower_mark_eV": null, "upper_mark_eV": -0.8}, "Pa 5f": {"electrons_per_atom": 1.6, "centre_eV": -0.53, "lower_mark_eV": -2.3, "upper_mark_eV": -0.1}, "As 4s": {"electrons_per_atom": 1.5, "centre_eV": -9.28, "lower_mark_eV": -9.9, "upper_mark_eV": -7.3}, "As 4p": {"electrons_per_atom": 3.7, "centre_eV": -1.22, "lower_mark_eV": -2.5, "upper_mark_eV": -0.2}}, "shares_within_0.3_eV_of_the_valence_band_top_percent": {"As 4p": 61, "Pa 5f": 33, "Pa 6d": 2, "the rest": 4}, "shares_within_0.3_eV_of_the_conduction_band_bottom_percent": {"Pa 5f": 87, "Pa 6d": 7, "As 4p": 2, "the rest": 3}, "shares_of_the_highest_filled_state_percent": {"As 4p": 56, "Pa 5f": 39, "Pa 6d": 1, "the rest": 3}, "shares_of_the_lowest_empty_state_percent": {"Pa 5f": 89, "As 4s": 1, "the rest": 10}}, "ground_state": {"method": "r²SCAN+rVV10", "program": "our DFT code", "energy_above_hull_meV_per_atom": 0, "magnetic_order": "none"}, "notes_on_the_results": {"notes": ["Part of Pa 6d lies far down, among the s bands, which pull its lower mark down to −9.5 eV, and can pull its centre too, which comes out at −2.69 eV, so neither is given as a value."]}, "run_times": {"this_property": ["Our DFT code, r²SCAN+rVV10 single point with density of states (4 atoms, 7×7×7 k-mesh, 15×15×15 k-mesh for the density of states): 14 s on 16 vCPUs (AMD EPYC)."]}}